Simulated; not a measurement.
{"title": "N (adatom) + As (top layer) → N (top layer) + As (adatom), on Si(001)-2×1, with its top layer of As", "sort": "incorporation of an adatom", "process": "epitaxy on Si from the vapour, or its doping, pretreatment or contamination", "equation": "N (adatom) + As (top layer) → N (top layer) + As (adatom)", "surface": "Si(001)-2×1, with its top layer of As: rows of dimers, eight to a cell. It is clean.", "series": [{"series": "incorporation of an adatom, as the dopant changes (crystal: Si; face: (001)-2×1; cover: none; top layers: with its top layer of As)", "what_changes": "the dopant", "here": "N"}, {"series": "incorporation of an adatom, as the top layers change (dopant: N; crystal: Si; face: (001)-2×1; cover: none)", "what_changes": "the top layers", "here": "with its top layer of As"}], "method": {"slab": "The slab has 7 atomic layers, and was built at the bulk's r²SCAN+rVV10 lattice constants. Its lowest two layers are held, as is the underside's ending of H. The top's reconstruction and cover were chosen, and weren't tested against others. For this record DFT relaxed all but the 64 held atoms of the slab's 145 (Si₉₆As₁₆NH₃₂), in a periodic cell of 15.37 by 15.37 Å at 90° (2.36 nm²) that is 22.5 Å high.", "dft": "Plane-wave PAW DFT in our DFT code, with a cutoff of 510 eV (around which the plane waves fade out), the single k-point (0.25, 0.25), Gaussian smearing of 0.02 eV and a dipole correction. Structures were converged on r²SCAN+rVV10's own forces, to 0.03 eV/Å unless a doubt says otherwise, by our optimiser, in which a learned potential only chooses the next point. Each energy is then a single point with a search for lower electronic states, magnetic ones included. The values in HSE06-D3(BJ), rev-vdW-DF2 and RPBE are such single points on r²SCAN+rVV10's structures, and not those methods' own minima or saddles. RPBE has no dispersion term, so can put a state that dispersion binds, as it does a large adsorbed molecule, far too high.", "search": "Where a state's sites or forms were searched, that was done with the potential PET-MAD (PET-MAD-S 1.6, learned from r²SCAN without spin), with D3(BJ) added. DFT relaxed the lowest few, and its lowest is given, passing over any that were seen to have split or swapped atoms. A lower form may exist. Further starts, with the atom inside an opened dimer, were built by rule.", "warnings": "The optimiser's points go through the program's interface for dynamics, which can warn of a trajectory's energy whenever the search jumps to an unrelated structure. A real change of electronic state at a given structure shows against its single point, and is then listed as a doubt."}, "known_errors": ["This sort of energy hasn't been checked against measurements.", "On our structures, mostly of non-metals, VASP's single points repeated 133 of r²SCAN+rVV10's barriers to 0.008 eV on average (1% of their mean size), and 159 reaction energies to 0.012 eV (1%). A finer k-mesh moved such values by under 0.01 eV on average (under 1%), and by 0.17 eV at most.", "Energies are electronic ones, extrapolated to no smearing, with no zero-point, thermal or entropy terms and no spin–orbit coupling. They hold for this slab and coverage, and the slab's size wasn't varied for this case."], "values": [{"quantity": "incorporation energy", "definition": "The change in energy as an adatom of N and one As atom of the top layer swap roles, which is negative where that is favoured. Each adatom is in the lowest place that was found near the site, other than those in which it enters the lattice, which can be lower, and apart from any that only this narrow cell allows. No path between the two was calculated.", "eV": {"r²SCAN+rVV10": -1.09, "HSE06-D3(BJ)": -1.05, "rev-vdW-DF2": -1.1, "RPBE": -1.05}, "agreement": "The slab's 3 methods with dispersion agree on the sign, and span 0.05 eV, or 5% of r²SCAN+rVV10's value. RPBE, without dispersion, has the same sign as r²SCAN+rVV10."}], "states": {"about": "All of these are r²SCAN+rVV10's, unless a key names another method. An atom's number is its place in the cell, and a bonded neighbour is any atom within about 1.3 times the sum of the covalent radii, which at a saddle can be a mere contact. Bader's charges are left out where their basins were doubtful, and on a slab with covalent bonds between like atoms, where their signs can mislead. Löwdin's are on another scale, and are too positive by the electrons that their orbitals miss, as their mean shows. Atoms' moments are Hirshfeld's. A slab's gap and edges are those of the whole thin slab at its k-points, surface states and underside included, so they aren't the material's own. Those points omit Γ, so they can overstate even the slab's gap, and serve only to compare states. The dipole is the whole cell's, and is positive where its positive end is on top.", "each": [{"state": "N as an adatom", "formula": "Si₉₆As₁₆NH₃₂", "forms_relaxed_by_dft": 3, "bonded_neighbours_Å": {"N145": "As11 1.81, As12 1.81", "As11": "N145 1.81, Si27 2.45, Si23 2.46"}, "loewdin_charges_e": {"N145": -0.67, "As11": 0.33, "mean of all atoms": 0.04}, "moments_muB": {"cell": 1.0, "N145": 0.5}, "gap_eV": {"r²SCAN+rVV10": 1.04, "HSE06-D3(BJ)": 1.58}, "band_edges_from_the_vacuum_eV": {"r²SCAN+rVV10": {"highest_filled": -5.51, "lowest_empty": -4.47}, "HSE06-D3(BJ)": {"highest_filled": -5.77, "lowest_empty": -4.2}}, "dipole_e_Å": -0.67, "positions_Å": "As11 7.90 7.71 15.23; As12 11.32 7.71 15.23; Si23 7.81 5.73 13.76; Si27 7.77 9.65 13.75; N145 9.61 8.25 15.48"}, {"state": "N in the top layer, and the As atom that it displaced as an adatom nearby", "formula": "Si₉₆As₁₆NH₃₂", "forms_relaxed_by_dft": 5, "bonded_neighbours_Å": {"As145": "N11 1.90, As12 2.48", "N11": "Si23 1.80, Si27 1.80, As145 1.90"}, "loewdin_charges_e": {"As145": 0.37, "N11": -0.84, "mean of all atoms": 0.04}, "moments_muB": {"cell": 1.0, "As145": 0.7}, "gap_eV": {"r²SCAN+rVV10": 1.01, "HSE06-D3(BJ)": 1.47}, "band_edges_from_the_vacuum_eV": {"r²SCAN+rVV10": {"highest_filled": -5.77, "lowest_empty": -4.76}, "HSE06-D3(BJ)": {"highest_filled": -5.99, "lowest_empty": -4.52}}, "dipole_e_Å": -0.58, "positions_Å": "N11 7.97 7.69 14.45; As12 11.47 7.69 15.20; Si23 7.82 6.05 13.70; Si27 7.82 9.32 13.70; As145 9.11 7.69 15.96"}]}, "run_times": ["relaxations with the learned potential PET-MAD and D3(BJ), 2 runs (145 atoms): 296 to 582 s each on 8 vCPUs (AMD EPYC).", "r²SCAN+rVV10 relaxation in our DFT code, with the learned potential PET-MAD choosing the steps, 8 runs (145 atoms): 407 to 923 s each on 16 vCPUs (AMD EPYC, Intel Xeon).", "r²SCAN+rVV10 single point in our DFT code, with a search for lower electronic states, 8 runs (145 atoms): 172 to 331 s each on 16 vCPUs (AMD EPYC, AMD EPYC 9755, Intel Xeon).", "rev-vdW-DF2 single point in our DFT code, with a search for lower electronic states, 2 runs (145 atoms): 99 to 109 s each on 16 vCPUs (AMD EPYC).", "RPBE single point in our DFT code, with a search for lower electronic states, 2 runs (145 atoms): 78 to 150 s each on 16 vCPUs (AMD EPYC, Intel Xeon).", "HSE06-D3(BJ) single point in our DFT code, with a search for lower electronic states (145 atoms): 1,050 s on 16 vCPUs (Intel Xeon).", "HSE06-D3(BJ) single point in our DFT code, with a search for lower electronic states (145 atoms): 23 s on one H100."]}